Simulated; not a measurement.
{"material": "R3c LiTaO₃(11-20) on P4₁2₁2 MgAs₄(103)", "family": "junctions of semiconductors and insulators", "design": {"substrate": "MgAs4", "film": "LiTaO3", "fit": 1}, "method": "One abrupt interface between two stoichiometric slabs in vacuum, at 0 K, with the film strained to the substrate. Indices are on the axes of each space group's standard setting. Each crystal was relaxed beforehand in r²SCAN+rVV10 in VASP. The learned potential PET-MAD ranked its faces and endings, and with D3 chose the arrangement, and but for magnetic metals and some other magnets set the film's thinning and inner displacements and each slab's far face, which DFT holds as they are. r²SCAN+rVV10 in our DFT code (PAW, 480 eV, dipole correction) relaxed up to 6 Å on each side of the interface, and the same atoms of each slab alone, for up to three pairs of endings. The values are those of the pair with the highest work of separation less the cost of its two cuts, which is the potential's less what the bare slabs gain in DFT. Band edges are those of the unstrained bulk crystals in HSE06, plus any spin–orbit shift from r²SCAN in VASP, lined up by the atoms' potentials in each slab's middle, and followed to the interface along any field there.", "check_against_measurements": {"summary": "The valence offsets were compared with published measurements on 103 pairs, whatever face was measured, and the conduction offsets on 40, many of them derived from measured gaps. They were 0.91 and 0.93 eV off (root mean square). Half of the valence offsets were within 0.38 eV, but 19 missed by over 1 eV, and the worst by 3.9 eV. Sorted afterwards, those with a face that is said to be made neutral by a partly filled plane, or with a warning of a field, did no better than predicting no change, and those with a gap of over 6 eV were about 1.2 eV off. The work and the dipole are unchecked. About a fifth of the library was added after this comparison: most of its magnets, ordered alloys and semimetals, every crystal of over 24 atoms, and those with Pr, Nd or a noble gas.", "properties": {"valence offset": {"bar": "missed, with a mean error in a change of 0.92 eV, against a bar of 0.35 and 1.76 for predicting no change", "least_change_taken_as_resolved": "0.95 eV"}, "conduction offset": {"bar": "missed, with a mean error in a change of 0.70 eV, against a bar of 0.35 and 1.42 for predicting no change", "least_change_taken_as_resolved": "0.95 eV"}}}, "known_limit": "Our DFT code often warns that a k-mesh, which is shifted off Γ, lacks the crystal's symmetry. For 107 bulk crystals with that warning, the HSE06 gaps were within 0.1 eV of VASP's. Its effect on the slabs is untested.", "warnings": ["Nothing tests how far the two crystals would react in time, or whether this interface could be grown. Other faces, endings or oxygen contents can give very different values."], "caution": "Some of these results are doubtful; see the notes after them.", "substrate": {"formula": "MgAs4", "space_group": "P4_12_12", "lattice_lengths_A": [5.401, 5.401, 15.846], "face": "(103)", "cells_in_the_ending": 1, "outer_planes_before_relaxing": "As₂, As₄ at 0.4 Å, MgAs₂ at 1.0 Å, Mg at 1.2 Å", "on_the_relaxed_bare_face": "each element's outermost atom lies at a depth of 0.0 Å for As and 1.2 Å for Mg", "hse06_gap_eV": 1.4, "r2scan_rvv10_gap_without_spin_orbit_coupling_eV": 1.08, "spin_orbit_coupling_included": true, "bare_ionisation_energy_eV": 5.39, "bare_electron_affinity_eV": 3.98}, "film": {"formula": "LiTaO3", "space_group": "R3c", "lattice_lengths_A": [5.113, 5.113, 13.757], "face": "(11-20)", "cells_in_the_ending": 1, "outer_planes_before_relaxing": "O, O at 0.7 Å, O at 1.0 Å, Li₂Ta₂ at 1.6 Å (the cut goes through a plane of O₃, and leaves it partly filled, with O)", "on_the_relaxed_bare_face": "each element's outermost atom lies at a depth of 0.0 Å for Li, 0.7 Å for O and 2.3 Å for Ta", "note": "The lattice lengths are the unstrained crystal's, and the bare levels the strained film's.", "hse06_gap_eV": 5.24, "r2scan_rvv10_gap_without_spin_orbit_coupling_eV": 4.32, "spin_orbit_coupling_included": true, "bare_ionisation_energy_eV": 8.17, "bare_electron_affinity_eV": 2.93}, "fit": "3 cells of LiTaO₃(11-20) on 1 of MgAs₄(103), with [1-10-1] along [010], in 122.4 Å² and 360 atoms; the film is strained by +4.9% and −4.2% in the plane and +0.4% along its normal", "values": {"valence_offset_eV": -3.84, "conduction_offset_eV": 0.01, "work_of_separation_J_per_m2": 0.81, "shortest_distance_across_A": 1.84, "interface_dipole_eV": -1.05, "alignment": "between types I and II, as the two conduction edges are nearly level"}, "standard_errors": {}, "definitions": {"valence_offset_eV": "The film's valence edge less the substrate's.", "conduction_offset_eV": "The film's conduction edge less the substrate's.", "work_of_separation_J_per_m2": "The energy to part the interface into two relaxed slabs, with the film still strained.", "shortest_distance_across_A": "The shortest distance between an atom of the substrate and one of the film.", "interface_dipole_eV": "How far joining raises the film's levels against the substrate's, from where a common vacuum level puts them."}, "search": ["the learned potential PET-MAD, with D3's dispersion, relaxed 128 placings of 4 pairs of endings, and has a work of separation of 0.93 J/m² for this one", "MgAs₄ ends, before relaxing and in one cell of its face, in As₂, As₄ at 0.4 Å, MgAs₂ at 1.0 Å, Mg at 1.2 Å", "LiTaO₃ ends, before relaxing and in one cell of its face, in O, O at 0.7 Å, O at 1.0 Å, Li₂Ta₂ at 1.6 Å (the cut goes through a plane of O₃, and leaves it partly filled, with O)"], "other_endings": ["in the same DFT with LiTaO₃ ending in O₂, O at 0.3 Å, Li₂Ta₂ at 1.0 Å, O₂ at 1.8 Å, which ranks 0.06 J/m² behind: valence offset −3.71 eV, conduction offset +0.13 eV, dipole −0.78 eV and work of separation 0.79 J/m², with a bare ionisation energy of 8.32 eV for LiTaO₃ and O–As nearest across (its joined cell's furthest atom, of O, moved 2.17 Å; less sure, for next to no gap in the joined cell, states deep in a bare slab's gap, a rearranged joined cell, a rearranged bare slab and the start of a reaction or of mixing)", "in the same DFT with MgAs₄ ending in As₂, As at 0.4 Å, As₃ at 1.6 Å, MgAs₂ at 2.1 Å (the cut goes through a plane of As₅, and leaves it partly filled, with As₂) and LiTaO₃ ending in O₂, O at 0.3 Å, Li₂Ta₂ at 1.0 Å, O₂ at 1.8 Å, which ranks 0.30 J/m² behind: valence offset −3.54 eV, conduction offset +0.30 eV, dipole −0.51 eV and work of separation 0.61 J/m², with a bare ionisation energy of 5.29 eV for MgAs₄, a bare ionisation energy of 8.32 eV for LiTaO₃ and O–As nearest across (its joined cell's furthest atom, of Mg, moved 1.55 Å; less sure, for next to no gap in the joined cell, states deep in a bare slab's gap, a rearranged joined cell, a rearranged bare slab and the start of a reaction or of mixing)"], "bonding": "shortest distance across 1.84 Å (O–As, the film's atom first); contacts within 1.17 times their covalent radii and 0.7 Å of both atoms' shortest: O–As 0.8 per nm² at 1.84 Å, O–Mg 3.3 per nm² at 2.02–2.17 Å, Li–As 3.3 per nm² at 2.53–2.82 Å, Ta–As 2.5 per nm² at 2.75–2.86 Å", "structure": {"cell_A": [[5.401, 0.0, 0.0], [0.0, 22.662, 0.0], [0.0, 0.0, 57.6]], "symbols": "As As As As As As Mg As As Mg Mg As As Mg As As As As As As As As As As As As Mg As As Mg Mg As As Mg As As As As As As As As As As As As Mg As As Mg Mg As As Mg As As As As As As As As As As As As Mg As As Mg Mg As As Mg As As As As As As As As As As As As Mg As As Mg Mg As As Mg As As As As As As As As As As As As Mg As As Mg Mg As As Mg As As As As As As O O O Li Li Ta Ta O O O O O O Li Li Ta Ta O O O O O O Li Li Ta Ta O O O O O O Li Li Ta Ta O O O O O O Li Li Ta Ta O O O O O O Li Li Ta Ta O O O O O O Li Li Ta Ta O O O O O O Li Li Ta Ta O O O O O O Li Li Ta Ta O O O O O O Li Li Ta Ta O O O O O O Li Li Ta Ta O O O O O O Li Li Ta Ta O O O O O O Li Li Ta Ta O O O O O O Li Li Ta Ta O O O O O O Li Li Ta Ta O O O O O O Li Li Ta Ta O O O O O O Li Li Ta Ta O O O O O O Li Li Ta Ta O O O O O O Li Li Ta Ta O O O O O O Li Li Ta Ta O O O O O O Li Li Ta Ta O O O O O O Li Li Ta Ta O O O O O O Li Li Ta Ta O O O O O O Li Li Ta Ta O O O", "substrate_atoms": 120, "positions_from_the_learned_potential_A": [[2.78, 16.49, 7.29], [4.47, 14.96, 7.67], [3.08, 12.94, 7.57], [3.59, 18.64, 7.67], [4.81, 11.22, 7.71], [3.21, 22.64, 7.69], [3.62, 8.9, 8.52], [2.39, 2.16, 8.18], [2.87, 6.36, 8.19], [1.75, 20.59, 8.75], [4.15, 4.2, 9.16], [0.12, 18.44, 9.06], [5.04, 22.51, 9.32], [0.95, 15.83, 9.45], [0.53, 2.09, 9.65], [2.08, 13.37, 9.76], [1.11, 6.03, 9.76], [0.27, 11.73, 9.92], [1.66, 9.72, 10.12], [5.31, 8.08, 10.32], [2.68, 20.33, 11.17], [4.53, 18.8, 11.29], [3.06, 16.81, 11.37], [3.68, 22.51, 11.39], [4.82, 15.15, 11.53], [3.2, 3.82, 11.59], [3.72, 12.68, 11.83], [2.32, 6.04, 11.96], [2.82, 10.16, 12.19], [1.6, 1.76, 12.26], [4.33, 7.98, 12.82], [0.12, 22.25, 12.92], [5.04, 3.72, 13.14], [1.07, 19.72, 13.22], [0.54, 5.92, 13.57], [2.16, 17.25, 13.58], [0.95, 9.93, 13.68], [0.36, 15.63, 13.71], [1.75, 13.59, 13.8], [5.28, 12.08, 14.06], [2.58, 1.52, 14.81], [4.45, 0.01, 15.06], [3.06, 20.63, 15.16], [3.65, 3.67, 15.19], [4.86, 19.01, 15.29], [3.24, 7.68, 15.29], [3.77, 16.54, 15.65], [2.34, 9.88, 15.72], [2.82, 14.01, 15.94], [1.63, 5.62, 16.05], [4.33, 11.84, 16.59], [0.12, 3.45, 16.7], [5.04, 7.58, 16.92], [1.07, 0.92, 16.99], [0.54, 9.78, 17.35], [2.16, 21.11, 17.35], [0.95, 13.79, 17.46], [0.36, 19.49, 17.49], [1.75, 17.45, 17.58], [5.28, 15.94, 17.83], [2.58, 5.38, 18.58], [4.45, 3.87, 18.84], [3.06, 1.83, 18.93], [3.65, 7.53, 18.96], [4.86, 0.21, 19.07], [3.24, 11.54, 19.07], [3.77, 20.4, 19.43], [2.34, 13.74, 19.5], [2.82, 17.87, 19.72], [1.63, 9.48, 19.82], [4.33, 15.7, 20.37], [0.12, 7.31, 20.47], [5.04, 11.44, 20.7], [1.07, 4.78, 20.77], [0.54, 13.64, 21.13], [2.16, 2.31, 21.13], [0.95, 17.65, 21.23], [0.36, 0.68, 21.26], [1.75, 21.31, 21.35], [5.28, 19.8, 21.61], [2.58, 9.24, 22.36], [4.45, 7.73, 22.62], [3.06, 5.69, 22.71], [3.65, 11.39, 22.74], [4.86, 4.07, 22.84], [3.24, 15.4, 22.84], [3.77, 1.6, 23.2], [2.34, 17.6, 23.27], [2.82, 21.73, 23.5], [1.63, 13.34, 23.6], [4.38, 19.57, 24.23], [0.14, 11.18, 24.2], [5.09, 15.32, 24.44], [0.97, 8.61, 24.44], [0.6, 17.5, 24.94], [2.05, 6.15, 24.84], [0.97, 21.55, 25.04], [0.3, 4.49, 25.05], [1.7, 2.45, 25.1], [5.23, 0.99, 25.41], [2.64, 13.18, 26.16], [4.46, 11.56, 26.33], [3.01, 9.59, 26.07], [3.84, 15.26, 26.56], [4.63, 7.86, 26.41], [3.34, 19.32, 26.79], [3.46, 5.41, 26.93], [2.42, 21.55, 27.05], [2.71, 2.79, 27.28], [1.52, 17.39, 27.75], [4.04, 0.74, 28.59], [0.24, 15.03, 28.1], [5.06, 19.29, 28.49], [1.62, 12.83, 28.63], [0.6, 21.51, 28.64], [1.76, 10.14, 28.04], [0.83, 2.69, 28.73], [0.14, 8.39, 28.55], [1.48, 6.39, 28.62], [5.1, 4.8, 28.88], [1.19, 2.23, 50.31], [1.05, 6.65, 50.22], [4.53, 4.47, 49.98], [2.54, 4.32, 49.17], [2.19, 8.18, 49.58], [5.12, 2.7, 49.4], [4.93, 6.4, 49.32], [4.35, 0.77, 49.4], [3.02, 6.02, 48.35], [0.81, 3.39, 48.04], [3.56, 2.98, 47.88], [0.27, 6.19, 47.63], [1.85, 0.8, 47.37], [5.25, 8.03, 46.5], [5.02, 4.25, 46.72], [2.16, 6.39, 46.72], [2.13, 2.58, 46.72], [2.05, 4.6, 46.09], [0.32, 2.26, 45.73], [3.64, 7.04, 45.69], [0.93, 6.96, 45.15], [3.02, 2.29, 45.06], [4.67, 4.58, 44.77], [2.43, 4.29, 44.1], [2.43, 8.06, 44.14], [4.8, 2.58, 44.1], [4.8, 6.36, 44.14], [4.67, 0.8, 43.48], [3.03, 6.07, 43.2], [0.94, 3.22, 43.11], [3.65, 3.21, 42.57], [0.33, 6.07, 42.48], [1.97, 0.8, 42.2], [5.13, 8.06, 41.53], [5.13, 4.29, 41.57], [2.1, 6.36, 41.53], [2.1, 2.58, 41.57], [1.97, 4.58, 40.91], [0.33, 2.29, 40.63], [3.64, 6.99, 40.54], [0.95, 6.99, 40.0], [3.03, 2.29, 39.91], [4.67, 4.58, 39.63], [2.43, 4.29, 38.97], [2.43, 8.06, 39.01], [4.8, 2.58, 38.97], [4.8, 6.36, 39.01], [4.67, 0.8, 38.34], [3.03, 6.07, 38.06], [0.94, 3.22, 37.97], [3.65, 3.21, 37.43], [0.33, 6.07, 37.34], [1.97, 0.8, 37.06], [5.13, 8.06, 36.4], [5.13, 4.29, 36.44], [2.1, 6.36, 36.4], [2.1, 2.58, 36.44], [1.97, 4.58, 35.77], [0.35, 2.24, 35.46], [3.66, 7.01, 35.43], [0.95, 7.07, 34.89], [3.05, 2.24, 34.81], [4.79, 4.56, 34.5], [2.34, 4.3, 33.76], [2.51, 7.97, 33.99], [4.82, 2.58, 33.82], [4.85, 6.34, 33.9], [4.54, 0.78, 33.18], [3.03, 6.16, 33.02], [0.86, 3.03, 32.63], [3.57, 3.32, 32.47], [0.39, 6.08, 32.28], [1.55, 0.81, 31.39], [5.19, 7.85, 31.48], [5.12, 4.4, 31.52], [2.32, 6.44, 31.23], [2.32, 2.66, 31.13], [2.23, 4.58, 30.76], [3.87, 7.0, 30.55], [3.74, 1.94, 30.2], [1.19, 17.34, 50.31], [1.05, 21.76, 50.22], [4.53, 19.58, 49.98], [2.54, 19.43, 49.17], [2.19, 0.62, 49.58], [5.12, 17.81, 49.4], [4.93, 21.51, 49.32], [4.35, 15.88, 49.4], [3.02, 21.12, 48.35], [0.81, 18.5, 48.04], [3.56, 18.09, 47.88], [0.27, 21.3, 47.63], [1.85, 15.91, 47.37], [5.25, 0.47, 46.5], [5.02, 19.36, 46.72], [2.16, 21.49, 46.72], [2.13, 17.69, 46.72], [2.05, 19.7, 46.09], [0.32, 17.37, 45.73], [3.64, 22.15, 45.69], [0.93, 22.07, 45.15], [3.02, 17.4, 45.06], [4.67, 19.69, 44.77], [2.43, 19.4, 44.1], [2.43, 0.51, 44.14], [4.8, 17.69, 44.1], [4.8, 21.47, 44.14], [4.67, 15.91, 43.48], [3.03, 21.17, 43.2], [0.94, 18.32, 43.11], [3.65, 18.32, 42.57], [0.33, 21.18, 42.48], [1.97, 15.91, 42.2], [5.13, 0.51, 41.53], [5.13, 19.4, 41.57], [2.1, 21.47, 41.53], [2.1, 17.69, 41.57], [1.97, 19.69, 40.91], [0.33, 17.4, 40.63], [3.64, 22.1, 40.54], [0.95, 22.1, 40.0], [3.03, 17.4, 39.91], [4.67, 19.69, 39.63], [2.43, 19.4, 38.97], [2.43, 0.51, 39.01], [4.8, 17.69, 38.97], [4.8, 21.47, 39.01], [4.67, 15.91, 38.34], [3.03, 21.17, 38.06], [0.94, 18.32, 37.97], [3.65, 18.32, 37.43], [0.33, 21.18, 37.34], [1.97, 15.91, 37.06], [5.13, 0.51, 36.4], [5.13, 19.4, 36.44], [2.1, 21.47, 36.4], [2.1, 17.69, 36.44], [1.97, 19.69, 35.77], [0.35, 17.38, 35.44], [3.6, 22.05, 35.34], [0.91, 22.06, 34.8], [3.04, 17.46, 34.76], [4.62, 19.66, 34.34], [2.42, 19.5, 33.9], [2.47, 0.5, 33.99], [4.85, 17.72, 33.79], [4.79, 21.51, 33.77], [4.55, 15.89, 33.3], [2.93, 21.25, 32.82], [1.05, 18.13, 32.81], [3.89, 18.24, 32.02], [0.2, 21.18, 32.09], [1.99, 15.88, 31.91], [4.89, 0.61, 31.27], [4.5, 20.04, 30.96], [2.05, 21.6, 31.14], [2.25, 17.87, 31.25], [1.97, 19.64, 30.72], [3.58, 21.97, 30.19], [2.42, 17.15, 29.55], [1.19, 9.78, 50.31], [1.05, 14.2, 50.22], [4.53, 12.02, 49.98], [2.54, 11.88, 49.17], [2.19, 15.73, 49.58], [5.12, 10.25, 49.4], [4.93, 13.95, 49.32], [4.35, 8.32, 49.4], [3.02, 13.57, 48.35], [0.81, 10.95, 48.04], [3.56, 10.54, 47.88], [0.27, 13.74, 47.63], [1.85, 8.36, 47.37], [5.25, 15.58, 46.5], [5.02, 11.8, 46.72], [2.16, 13.94, 46.72], [2.13, 10.14, 46.72], [2.05, 12.15, 46.09], [0.32, 9.81, 45.73], [3.64, 14.59, 45.69], [0.93, 14.51, 45.15], [3.02, 9.84, 45.06], [4.67, 12.14, 44.77], [2.43, 11.84, 44.1], [2.43, 15.62, 44.14], [4.8, 10.14, 44.1], [4.8, 13.92, 44.14], [4.67, 8.36, 43.48], [3.03, 13.62, 43.2], [0.94, 10.77, 43.11], [3.65, 10.77, 42.57], [0.33, 13.62, 42.48], [1.97, 8.36, 42.2], [5.13, 15.62, 41.53], [5.13, 11.84, 41.57], [2.1, 13.92, 41.53], [2.1, 10.14, 41.57], [1.97, 12.14, 40.91], [0.33, 9.84, 40.63], [3.64, 14.55, 40.54], [0.95, 14.55, 40.0], [3.03, 9.84, 39.91], [4.67, 12.14, 39.63], [2.43, 11.84, 38.97], [2.43, 15.62, 39.01], [4.8, 10.14, 38.97], [4.8, 13.92, 39.01], [4.67, 8.36, 38.34], [3.03, 13.62, 38.06], [0.94, 10.77, 37.97], [3.65, 10.77, 37.43], [0.33, 13.62, 37.34], [1.97, 8.36, 37.06], [5.13, 15.62, 36.4], [5.13, 11.84, 36.44], [2.1, 13.92, 36.4], [2.1, 10.14, 36.44], [1.97, 12.14, 35.77], [0.31, 9.85, 35.48], [3.63, 14.53, 35.39], [0.96, 14.52, 34.79], [2.99, 9.9, 34.72], [4.69, 12.14, 34.41], [2.38, 11.77, 33.9], [2.43, 15.83, 33.92], [4.8, 10.13, 33.86], [4.77, 13.99, 33.88], [4.62, 8.37, 33.24], [2.96, 13.45, 32.89], [0.93, 10.67, 32.78], [3.7, 10.76, 32.12], [0.12, 13.63, 32.08], [1.65, 8.4, 31.5], [3.51, 15.62, 29.33], [5.14, 11.89, 31.48], [1.9, 14.08, 31.51], [2.16, 10.24, 31.23], [1.35, 11.84, 30.49], [2.7, 14.01, 29.86], [2.84, 9.85, 29.47]], "relaxed_positions_A": [[2.78, 16.49, 7.29], [4.47, 14.96, 7.67], [3.08, 12.94, 7.57], [3.59, 18.64, 7.67], [4.81, 11.22, 7.71], [3.21, 22.64, 7.69], [3.62, 8.9, 8.52], [2.39, 2.16, 8.18], [2.87, 6.36, 8.19], [1.75, 20.59, 8.75], [4.15, 4.2, 9.16], [0.12, 18.44, 9.06], [5.04, 22.51, 9.32], [0.95, 15.83, 9.45], [0.53, 2.09, 9.65], [2.08, 13.37, 9.76], [1.11, 6.03, 9.76], [0.27, 11.73, 9.92], [1.66, 9.72, 10.12], [5.31, 8.08, 10.32], [2.68, 20.33, 11.17], [4.53, 18.8, 11.29], [3.06, 16.81, 11.37], [3.68, 22.51, 11.39], [4.82, 15.15, 11.53], [3.2, 3.82, 11.59], [3.72, 12.68, 11.83], [2.32, 6.04, 11.96], [2.82, 10.16, 12.19], [1.6, 1.76, 12.26], [4.33, 7.98, 12.82], [0.12, 22.25, 12.92], [5.04, 3.72, 13.14], [1.07, 19.72, 13.22], [0.54, 5.92, 13.57], [2.16, 17.25, 13.58], [0.95, 9.93, 13.68], [0.36, 15.63, 13.71], [1.75, 13.59, 13.8], [5.28, 12.08, 14.06], [2.58, 1.52, 14.81], [4.45, 0.01, 15.06], [3.06, 20.63, 15.16], [3.65, 3.67, 15.19], [4.86, 19.01, 15.29], [3.24, 7.68, 15.29], [3.77, 16.54, 15.65], [2.34, 9.88, 15.72], [2.82, 14.01, 15.94], [1.63, 5.62, 16.05], [4.33, 11.84, 16.59], [0.12, 3.45, 16.7], [5.04, 7.58, 16.92], [1.07, 0.92, 16.99], [0.54, 9.78, 17.35], [2.16, 21.11, 17.35], [0.95, 13.79, 17.46], [0.36, 19.49, 17.49], [1.75, 17.45, 17.58], [5.28, 15.94, 17.83], [2.58, 5.38, 18.58], [4.45, 3.87, 18.84], [3.06, 1.83, 18.93], [3.65, 7.53, 18.96], [4.86, 0.21, 19.07], [3.24, 11.54, 19.07], [3.77, 20.4, 19.43], [2.34, 13.74, 19.5], [2.82, 17.87, 19.72], [1.63, 9.48, 19.82], [4.33, 15.7, 20.37], [0.12, 7.31, 20.47], [5.04, 11.44, 20.7], [1.07, 4.78, 20.77], [0.54, 13.64, 21.13], [2.16, 2.31, 21.13], [0.95, 17.65, 21.23], [0.36, 0.68, 21.26], [1.75, 21.31, 21.35], [5.28, 19.8, 21.61], [2.58, 9.24, 22.36], [4.45, 7.73, 22.62], [3.06, 5.69, 22.71], [3.65, 11.39, 22.74], [4.86, 4.07, 22.84], [3.24, 15.4, 22.84], [3.77, 1.6, 23.2], [2.34, 17.6, 23.27], [2.82, 21.73, 23.5], [1.63, 13.34, 23.6], [4.36, 19.54, 24.19], [0.16, 11.17, 24.19], [5.09, 15.33, 24.46], [0.96, 8.61, 24.45], [0.6, 17.51, 24.96], [2.05, 6.16, 24.85], [0.98, 21.55, 25.06], [0.29, 4.51, 25.05], [1.66, 2.46, 25.1], [5.2, 0.98, 25.47], [2.67, 13.17, 26.17], [4.5, 11.58, 26.35], [3.02, 9.63, 26.08], [3.85, 15.25, 26.59], [4.63, 7.89, 26.46], [3.38, 19.34, 26.85], [3.49, 5.44, 26.92], [2.44, 21.6, 27.06], [2.75, 2.83, 27.25], [1.61, 17.33, 27.69], [4.15, 0.82, 28.48], [0.26, 15.04, 28.16], [5.17, 19.29, 28.45], [1.64, 12.82, 28.63], [0.63, 21.56, 28.67], [1.77, 10.15, 28.06], [0.89, 2.73, 28.75], [0.11, 8.45, 28.62], [1.45, 6.42, 28.63], [5.08, 4.82, 28.94], [1.16, 2.21, 50.32], [1.02, 6.63, 50.23], [4.51, 4.45, 49.99], [2.52, 4.31, 49.18], [2.16, 8.16, 49.58], [5.09, 2.68, 49.41], [4.91, 6.38, 49.33], [4.33, 0.75, 49.4], [3.0, 6.0, 48.35], [0.79, 3.38, 48.04], [3.54, 2.97, 47.88], [0.25, 6.17, 47.63], [1.82, 0.78, 47.38], [5.22, 8.01, 46.5], [4.99, 4.23, 46.72], [2.14, 6.37, 46.73], [2.1, 2.56, 46.73], [2.03, 4.58, 46.09], [0.3, 2.24, 45.74], [3.62, 7.02, 45.69], [0.9, 6.94, 45.16], [3.0, 2.27, 45.07], [4.65, 4.56, 44.77], [2.41, 4.27, 44.11], [2.41, 8.05, 44.15], [4.78, 2.57, 44.11], [4.78, 6.34, 44.15], [4.65, 0.79, 43.48], [3.01, 6.05, 43.2], [0.92, 3.2, 43.11], [3.62, 3.2, 42.58], [0.31, 6.05, 42.49], [1.95, 0.79, 42.21], [5.11, 8.05, 41.54], [5.11, 4.27, 41.58], [2.08, 6.34, 41.54], [2.08, 2.57, 41.58], [1.95, 4.56, 40.91], [0.31, 2.27, 40.63], [3.62, 6.97, 40.54], [0.92, 6.97, 40.01], [3.01, 2.27, 39.92], [4.65, 4.56, 39.64], [2.41, 4.27, 38.97], [2.41, 8.05, 39.01], [4.78, 2.57, 38.97], [4.78, 6.34, 39.01], [4.65, 0.79, 38.35], [3.01, 6.05, 38.07], [0.92, 3.2, 37.98], [3.62, 3.2, 37.44], [0.31, 6.05, 37.35], [1.95, 0.79, 37.07], [5.11, 8.05, 36.41], [5.11, 4.27, 36.44], [2.08, 6.34, 36.41], [2.08, 2.57, 36.44], [1.95, 4.56, 35.78], [0.33, 2.25, 35.48], [3.64, 6.98, 35.47], [0.92, 7.05, 34.92], [3.03, 2.22, 34.83], [4.76, 4.54, 34.51], [2.34, 4.3, 33.73], [2.45, 7.97, 33.97], [4.81, 2.57, 33.82], [4.82, 6.33, 33.91], [4.53, 0.76, 33.19], [3.02, 6.17, 33.06], [0.89, 2.99, 32.67], [3.6, 3.31, 32.47], [0.39, 6.06, 32.31], [1.56, 0.78, 31.39], [5.19, 7.84, 31.48], [5.17, 4.37, 31.55], [2.32, 6.42, 31.23], [2.34, 2.61, 31.12], [2.24, 4.57, 30.82], [3.86, 6.97, 30.55], [3.74, 1.88, 30.2], [1.16, 17.32, 50.32], [1.02, 21.74, 50.23], [4.51, 19.56, 49.99], [2.52, 19.41, 49.18], [2.16, 0.61, 49.58], [5.09, 17.79, 49.41], [4.91, 21.49, 49.33], [4.33, 15.86, 49.4], [3.0, 21.11, 48.35], [0.79, 18.48, 48.04], [3.54, 18.07, 47.88], [0.25, 21.28, 47.63], [1.82, 15.89, 47.38], [5.22, 0.45, 46.5], [4.99, 19.34, 46.72], [2.14, 21.48, 46.73], [2.1, 17.67, 46.73], [2.03, 19.69, 46.09], [0.3, 17.35, 45.74], [3.62, 22.13, 45.69], [0.9, 22.05, 45.16], [3.0, 17.38, 45.07], [4.65, 19.67, 44.77], [2.41, 19.38, 44.11], [2.41, 0.49, 44.15], [4.78, 17.67, 44.11], [4.78, 21.45, 44.15], [4.65, 15.89, 43.48], [3.01, 21.15, 43.2], [0.92, 18.3, 43.11], [3.62, 18.3, 42.58], [0.31, 21.16, 42.49], [1.95, 15.89, 42.21], [5.11, 0.49, 41.54], [5.11, 19.38, 41.58], [2.08, 21.45, 41.54], [2.08, 17.67, 41.58], [1.95, 19.67, 40.91], [0.31, 17.38, 40.63], [3.62, 22.08, 40.54], [0.92, 22.08, 40.01], [3.01, 17.38, 39.92], [4.65, 19.67, 39.64], [2.41, 19.38, 38.97], [2.41, 0.49, 39.01], [4.78, 17.67, 38.97], [4.78, 21.45, 39.01], [4.65, 15.89, 38.35], [3.01, 21.15, 38.07], [0.92, 18.3, 37.98], [3.62, 18.3, 37.44], [0.31, 21.16, 37.35], [1.95, 15.89, 37.07], [5.11, 0.49, 36.41], [5.11, 19.38, 36.44], [2.08, 21.45, 36.41], [2.08, 17.67, 36.44], [1.95, 19.67, 35.78], [0.33, 17.37, 35.46], [3.59, 22.03, 35.38], [0.88, 22.05, 34.84], [3.02, 17.43, 34.78], [4.61, 19.63, 34.36], [2.38, 19.49, 33.88], [2.43, 0.48, 33.99], [4.83, 17.69, 33.79], [4.76, 21.48, 33.78], [4.5, 15.86, 33.33], [2.92, 21.22, 32.88], [1.03, 18.08, 32.83], [3.85, 18.19, 32.06], [0.21, 21.16, 32.13], [1.96, 15.84, 31.87], [4.89, 0.55, 31.26], [4.55, 20.07, 30.91], [2.07, 21.57, 31.15], [2.23, 17.82, 31.23], [1.96, 19.62, 30.76], [3.61, 21.88, 30.25], [2.46, 17.14, 29.53], [1.16, 9.77, 50.32], [1.02, 14.19, 50.23], [4.51, 12.0, 49.99], [2.52, 11.86, 49.18], [2.16, 15.71, 49.58], [5.09, 10.23, 49.41], [4.91, 13.94, 49.33], [4.33, 8.3, 49.4], [3.0, 13.55, 48.35], [0.79, 10.93, 48.04], [3.54, 10.52, 47.88], [0.25, 13.72, 47.63], [1.82, 8.34, 47.38], [5.22, 15.56, 46.5], [4.99, 11.78, 46.72], [2.14, 13.92, 46.73], [2.1, 10.12, 46.73], [2.03, 12.13, 46.09], [0.3, 9.8, 45.74], [3.62, 14.58, 45.69], [0.9, 14.5, 45.16], [3.0, 9.82, 45.07], [4.65, 12.12, 44.77], [2.41, 11.82, 44.11], [2.41, 15.6, 44.15], [4.78, 10.12, 44.11], [4.78, 13.9, 44.15], [4.65, 8.34, 43.48], [3.01, 13.6, 43.2], [0.92, 10.75, 43.11], [3.62, 10.75, 42.58], [0.31, 13.6, 42.49], [1.95, 8.34, 42.21], [5.11, 15.6, 41.54], [5.11, 11.82, 41.58], [2.08, 13.9, 41.54], [2.08, 10.12, 41.58], [1.95, 12.12, 40.91], [0.31, 9.82, 40.63], [3.62, 14.53, 40.54], [0.92, 14.53, 40.01], [3.01, 9.83, 39.92], [4.65, 12.12, 39.64], [2.41, 11.82, 38.97], [2.41, 15.6, 39.01], [4.78, 10.12, 38.97], [4.78, 13.9, 39.01], [4.65, 8.34, 38.35], [3.01, 13.6, 38.07], [0.92, 10.75, 37.98], [3.62, 10.75, 37.44], [0.31, 13.6, 37.35], [1.95, 8.34, 37.07], [5.11, 15.6, 36.41], [5.11, 11.82, 36.44], [2.08, 13.9, 36.41], [2.08, 10.12, 36.44], [1.95, 12.12, 35.78], [0.29, 9.85, 35.51], [3.61, 14.5, 35.42], [0.93, 14.5, 34.82], [2.98, 9.88, 34.75], [4.63, 12.12, 34.45], [2.4, 11.77, 33.92], [2.41, 15.82, 33.87], [4.81, 10.13, 33.86], [4.75, 13.96, 33.88], [4.62, 8.36, 33.26], [2.94, 13.46, 32.9], [0.96, 10.65, 32.85], [3.71, 10.76, 32.15], [0.1, 13.6, 32.12], [1.67, 8.39, 31.56], [3.52, 15.58, 29.37], [5.01, 11.96, 31.32], [1.88, 14.02, 31.49], [2.16, 10.24, 31.26], [1.35, 11.87, 30.55], [2.76, 13.94, 29.88], [2.85, 9.89, 29.53]], "largest_force_eV_per_A": 0.055}, "notes_on_the_results": {"warnings": ["Alone, the slab of MgAs₄ has states deep in its gap, as a face that isn't fully reconstructed does. Its bare levels, the dipole and the work may therefore be far from a real surface's, and so may the line-up where the crystals hardly bond.", "In the slab of LiTaO₃, the elements' potentials have shifted from the bulk's by amounts that differ by 0.34 eV, and their mean places its edges.", "LiTaO₃'s bare levels, and so the dipole, are those of its partly filled plane, and may be far from a real surface's. So may the line-up, where the crystals hardly bond.", "The joined cell has next to no gap in r²SCAN, so the offsets depend on how the states there are filled.", "The joined cell has rearranged, moving an atom of Li in LiTaO₃ by 2.5 Å, and another search could end elsewhere.", "Alone, the slab of LiTaO₃ has rearranged, moving an atom of Li by 3.5 Å. Its bare levels are that slab's, and the work is measured against it."]}, "run_times": ["structure search with the learned potential PET-MAD and D3 (360 atoms): 2,925 s on 16 vCPUs (AMD EPYC).", "r²SCAN+rVV10 potentials and edges of a bulk crystal in our DFT code, 2 runs (10 to 20 atoms): 9 to 17 s each on 16 vCPUs (AMD EPYC, Intel Xeon).", "HSE06 band edges of a bulk crystal in our DFT code, 2 runs (10 to 20 atoms): 10 to 27 s each on 16 vCPUs (AMD EPYC).", "r²SCAN+rVV10 relaxation of a slab in our DFT code, 4 runs (360 atoms): 2,923 to 4,027 s each on 60 vCPUs (Intel Xeon).", "r²SCAN+rVV10 single point of a slab in our DFT code, 3 runs (360 atoms): 815 to 1,221 s each on 60 vCPUs (Intel Xeon).", "r²SCAN+rVV10 relaxation of a slab in our DFT code, 4 runs (120 to 240 atoms): 345 to 786 s each on 16 vCPUs (AMD EPYC, Intel Xeon).", "r²SCAN+rVV10 single point of a slab in our DFT code, 4 runs (120 to 240 atoms): 112 to 296 s each on 16 vCPUs (AMD EPYC, Intel Xeon)."]}